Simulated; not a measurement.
{"material": "I4/mcm Pt₃Ge(101) on Cmcm Ca₃VN₃(010)", "family": "metals on semiconductors and insulators", "design": {"substrate": "Ca3VN3", "film": "Pt3Ge", "fit": 1}, "method": "One abrupt interface between two stoichiometric slabs in vacuum, at 0 K, with the film strained to the substrate. Indices are on the axes of each space group's standard setting. Each crystal was relaxed beforehand in r²SCAN+rVV10 in VASP. The learned potential PET-MAD ranked its faces and endings, and with D3 chose the arrangement, and but for magnetic metals and some other magnets set the film's thinning and inner displacements and each slab's far face, which DFT holds as they are. r²SCAN+rVV10 in our DFT code (PAW, 480 eV, dipole correction) relaxed up to 6 Å on each side of the interface, and the same atoms of each slab alone, for up to three pairs of endings. The values are those of the pair with the highest work of separation less the cost of its two cuts, which is the potential's less what the bare slabs gain in DFT. Band edges are those of the unstrained bulk crystals in HSE06, plus any spin–orbit shift from r²SCAN in VASP, lined up by the atoms' potentials in each slab's middle, and followed to the interface along any field there.", "check_against_measurements": {"summary": "The barriers were compared with published measurements on 249 pairs, whatever face was measured and with a pair's two barriers related by its measured gap, and were 0.45 eV off for electrons and 0.53 for holes (root mean square), with the largest misses on wide gaps. Their differences between two substrates under one metal beat predicting none, though for electrons only narrowly without the gaps of over 5 eV, but those between two metals on one substrate didn't: they were 0.44 eV off against 0.38, though 70% of those measured at 0.2 eV or more had the right sign. The works were compared with those of 62 pairs, mostly from liquid drops on ceramics or glass and then raised by 28% (the median by which the solid metals' calculated surface energies exceed their liquids' measured surface tensions), and were 0.76 J/m² too high on average, most of all on nitrides, SiC and diamond, and their differences were worse than predicting none (1.04 against 0.54 J/m²). The dipole is unchecked. Where two metals' barriers were calculated to differ by 0.65 eV or more, the measured difference was typically a third of that, so a ranking of metals is the calculation's, and may not hold in real contacts. The 25 electron barriers that were calculated at 0.6 eV or less, with 1.5 eV or more for holes, were 0.5 eV too low on average. About a fifth of the library was added after this comparison: most of its magnets, ordered alloys and semimetals, every crystal of over 24 atoms, and those with Pr, Nd or a noble gas. Eleven electron barriers with those metals, seven of them Cr's, were then 0.77 eV off, or 0.43 without Cr on BN, which was 2.2 eV too low. Three more were stopped unfinished.", "properties": {"electron barrier": {"bar": "missed, with an error in a change of substrate of 0.63 eV, against a bar of 0.40 and 1.31 for predicting no change", "least_change_taken_as_resolved": "0.65 eV"}, "hole barrier": {"bar": "missed, with an error in a change of substrate of 0.80 eV, against a bar of 0.40 and 1.71 for predicting no change", "least_change_taken_as_resolved": "0.8 eV"}}, "failed": {"a barrier's change between two metals on one substrate": "an error of 0.44 eV, against a bar of 0.40 and 0.38 for predicting no change", "work of separation": "an error in a change of 1.04 J/m², against a bar of 0.45 and 0.54 for predicting no change"}}, "known_limit": "Against measurements of liquid metals on crystals with a gap, this method's works of separation did worse than predicting no change. They are those of ideal, clean faces, and can be many times the measured ones, above all on diamond, SiC and nitrides.", "warnings": ["Nothing tests how far the two crystals would react in time, or whether this interface could be grown. Other faces, endings or oxygen contents can give very different values."], "caution": "Some of these results are doubtful; see the notes after them.", "substrate": {"formula": "Ca3VN3", "space_group": "Cmcm", "lattice_lengths_A": [8.495, 10.317, 5.046], "face": "(010)", "cells_in_the_ending": 1, "outer_planes_before_relaxing": "Ca₃N₃, V at 0.9 Å, V at 2.0 Å, Ca₃N₃ at 2.8 Å", "on_the_relaxed_bare_face": "each element's outermost atom lies at a depth of 0.0 Å for Ca, 0.3 Å for N and 1.0 Å for V", "hse06_gap_eV": 1.91, "r2scan_rvv10_gap_without_spin_orbit_coupling_eV": 1.05, "spin_orbit_coupling_included": false, "bare_ionisation_energy_eV": 2.88, "bare_electron_affinity_eV": 0.97}, "film": {"formula": "Pt3Ge", "space_group": "I4/mcm", "lattice_lengths_A": [5.519, 5.519, 7.98], "face": "(101)", "cells_in_the_ending": 1, "outer_planes_before_relaxing": "Pt₂Ge, Pt at 0.5 Å, Pt₂Ge at 2.4 Å, Pt at 2.8 Å", "on_the_relaxed_bare_face": "each element's outermost atom lies at a depth of 0.0 Å for Ge and 0.1 Å for Pt", "note": "The lattice lengths are the unstrained crystal's, and the bare levels the strained film's.", "bare_work_function_eV": 5.22}, "fit": "3 cells of Pt₃Ge(101) on 2 of Ca₃VN₃(010), with [13-1] along [101], in 85.7 Å² and 212 atoms; the film is strained by +4.0% and +2.6% in the plane and −3.8% along its normal", "values": {"electron_barrier_eV": 1.22, "hole_barrier_eV": 0.68, "work_of_separation_J_per_m2": 1.95, "shortest_distance_across_A": 1.95, "interface_dipole_eV": 3.02}, "standard_errors": {}, "definitions": {"electron_barrier_eV": "The substrate's conduction edge less the Fermi level.", "hole_barrier_eV": "The Fermi level less the substrate's valence edge.", "work_of_separation_J_per_m2": "The energy to part the interface into two relaxed slabs, with the film still strained.", "shortest_distance_across_A": "The shortest distance between an atom of the substrate and one of the film.", "interface_dipole_eV": "How far joining raises the film's levels against the substrate's, from where a common vacuum level puts them."}, "search": ["the learned potential PET-MAD, with D3's dispersion, relaxed 32 placings, and has a work of separation of 2.07 J/m² for this one", "Ca₃VN₃ ends, before relaxing and in one cell of its face, in Ca₃N₃, V at 0.9 Å, V at 2.0 Å, Ca₃N₃ at 2.8 Å", "Pt₃Ge ends, before relaxing and in one cell of its face, in Pt₂Ge, Pt at 0.5 Å, Pt₂Ge at 2.4 Å, Pt at 2.8 Å"], "other_endings": [], "bonding": "shortest distance across 1.95 Å (Ge–N, the film's atom first); contacts within 1.17 times their covalent radii and 0.7 Å of both atoms' shortest: Ge–N 2.3 per nm² at 1.95–1.98 Å, Pt–N 3.5 per nm² at 2.13–2.17 Å, Pt–Ca 10.5 per nm² at 2.73–3.55 Å, Ge–Ca 1.2 per nm² at 2.80 Å", "structure": {"cell_A": [[5.046, 8.495, 0.0], [-5.046, 8.495, 0.0], [0.0, 0.0, 50.4]], "symbols": "Ca Ca Ca N N N V V N N N Ca Ca Ca Ca Ca Ca N N N V V N N N Ca Ca Ca Ca Ca Ca N N N V V N N N Ca Ca Ca Ca Ca Ca N N N V V N N N Ca Ca Ca Ca Ca Ca N N N V V N N N Ca Ca Ca Ca Ca Ca N N N V V N N N Ca Ca Ca Ca Ca Ca N N N V V N N N Ca Ca Ca Ca Ca Ca N N N V V N N N Ca Ca Ca Ca Ca Ca N N N V V N N N Ca Ca Ca Ca Ca Ca N N N V V N N N Ca Ca Ca Pt Pt Ge Pt Pt Pt Ge Pt Pt Pt Ge Pt Pt Pt Ge Pt Pt Pt Ge Pt Pt Pt Ge Pt Pt Pt Ge Pt Pt Pt Ge Pt Pt Pt Ge Pt Pt Pt Ge Pt Pt Pt Ge Pt Pt Pt Ge Pt Pt Pt Ge Pt Pt Pt Ge Pt Pt Pt Ge Pt Pt Pt Ge Pt Pt Pt Ge Pt Pt Pt Ge Pt", "substrate_atoms": 140, "positions_from_the_learned_potential_A": [[1.26, 4.25, 6.63], [-1.26, 10.41, 6.92], [3.79, 6.57, 6.92], [1.25, 6.8, 7.0], [-3.79, 10.18, 7.01], [-1.27, 12.74, 6.99], [-3.78, 8.49, 7.65], [-1.26, 12.74, 8.78], [-3.79, 8.49, 9.46], [-1.26, 14.4, 9.48], [-1.26, 11.08, 9.48], [1.26, 2.42, 9.55], [1.26, 6.07, 9.55], [-1.26, 8.49, 9.64], [-3.78, 8.5, 11.85], [-1.26, 14.56, 11.93], [-1.26, 10.93, 11.93], [1.26, 2.6, 12.02], [1.26, 5.89, 12.02], [-1.26, 8.5, 12.05], [1.26, 4.25, 12.77], [-1.26, 8.5, 13.86], [1.26, 4.25, 14.58], [-1.26, 10.14, 14.61], [3.78, 6.85, 14.61], [1.26, 6.68, 14.7], [-3.78, 10.31, 14.7], [-1.26, 12.74, 14.77], [1.26, 4.25, 17.01], [-1.26, 10.31, 17.09], [3.78, 6.68, 17.09], [1.26, 6.85, 17.18], [-3.78, 10.14, 17.18], [-1.26, 12.74, 17.2], [-3.78, 8.5, 17.93], [-1.26, 12.74, 19.02], [-3.78, 8.5, 19.74], [-1.26, 14.39, 19.77], [-1.26, 11.1, 19.77], [1.26, 2.43, 19.86], [1.26, 6.06, 19.86], [-1.26, 8.5, 19.93], [-3.78, 8.5, 22.17], [-1.26, 14.56, 22.24], [-1.26, 10.93, 22.24], [1.26, 2.6, 22.34], [1.26, 5.89, 22.34], [-1.26, 8.5, 22.36], [1.26, 4.25, 23.09], [-1.26, 8.5, 24.18], [1.26, 4.25, 24.9], [-1.26, 10.14, 24.93], [3.78, 6.85, 24.93], [1.26, 6.68, 25.02], [-3.78, 10.31, 25.02], [-1.26, 12.74, 25.09], [1.26, 4.27, 27.32], [-1.24, 10.31, 27.4], [3.77, 6.68, 27.37], [1.26, 6.85, 27.45], [-3.79, 10.21, 27.38], [-1.26, 12.75, 27.47], [-3.77, 8.5, 28.0], [-1.25, 12.77, 29.25], [-3.77, 8.5, 29.71], [-1.23, 14.45, 29.9], [-1.25, 11.07, 29.96], [1.19, 2.32, 30.0], [1.31, 6.08, 30.31], [-1.38, 8.58, 30.43], [1.26, 12.74, 6.63], [3.78, 10.41, 6.92], [-1.26, 6.57, 6.92], [-3.8, 6.8, 7.0], [1.26, 10.18, 7.01], [-1.27, 4.24, 6.99], [1.27, 8.49, 7.65], [-1.26, 4.24, 8.78], [1.26, 8.49, 9.46], [-1.26, 5.91, 9.48], [-1.26, 2.59, 9.48], [1.26, 10.91, 9.55], [1.26, 14.57, 9.55], [3.79, 8.49, 9.64], [1.26, 8.5, 11.85], [-1.26, 6.06, 11.93], [-1.26, 2.43, 11.93], [1.26, 11.1, 12.02], [1.26, 14.39, 12.02], [3.78, 8.5, 12.05], [1.26, 12.74, 12.77], [3.78, 8.5, 13.86], [1.26, 12.74, 14.58], [3.78, 10.14, 14.61], [-1.26, 6.85, 14.61], [-3.78, 6.68, 14.7], [1.26, 10.31, 14.7], [-1.26, 4.25, 14.77], [1.26, 12.74, 17.01], [3.78, 10.31, 17.09], [-1.26, 6.68, 17.09], [-3.78, 6.85, 17.18], [1.26, 10.14, 17.18], [-1.26, 4.25, 17.2], [1.26, 8.5, 17.93], [-1.26, 4.25, 19.02], [1.26, 8.5, 19.74], [-1.26, 5.89, 19.77], [-1.26, 2.6, 19.77], [1.26, 10.93, 19.86], [1.26, 14.56, 19.86], [3.78, 8.5, 19.93], [1.26, 8.5, 22.17], [-1.26, 6.06, 22.24], [-1.26, 2.43, 22.24], [1.26, 11.1, 22.34], [1.26, 14.39, 22.34], [3.78, 8.5, 22.36], [1.26, 12.74, 23.09], [3.78, 8.5, 24.18], [1.26, 12.74, 24.9], [3.78, 10.14, 24.93], [-1.26, 6.85, 24.93], [-3.78, 6.68, 25.02], [1.26, 10.31, 25.02], [-1.26, 4.25, 25.09], [1.27, 12.75, 27.33], [3.76, 10.33, 27.41], [-1.24, 6.68, 27.42], [-3.78, 6.78, 27.37], [1.26, 10.12, 27.48], [-1.26, 4.26, 27.56], [1.27, 8.48, 28.25], [-1.26, 4.25, 29.35], [1.27, 8.46, 30.04], [-1.26, 5.96, 30.06], [-1.27, 2.54, 29.95], [1.31, 10.85, 30.26], [1.26, 14.69, 30.06], [3.89, 8.42, 30.24], [-2.53, 7.14, 43.66], [0.46, 6.3, 43.46], [0.37, 3.17, 43.77], [-1.77, 4.5, 43.25], [-0.61, 2.35, 41.64], [-2.93, 6.21, 41.18], [2.03, 11.61, 41.58], [-0.29, 5.05, 40.98], [-3.96, 9.94, 39.55], [-1.37, 3.23, 39.18], [-1.37, 6.38, 39.19], [1.25, 4.37, 38.76], [-2.31, 5.09, 37.35], [0.34, 6.31, 36.98], [0.2, 3.08, 36.97], [-2.04, 7.93, 36.75], [-0.76, 4.54, 35.17], [-3.12, 6.13, 34.96], [2.6, 11.48, 34.15], [0.53, 6.73, 34.26], [0.6, 4.37, 32.7], [-1.15, 2.34, 32.06], [-1.33, 5.77, 32.04], [-3.35, 10.26, 32.73], [2.51, 9.97, 43.66], [-4.59, 9.13, 43.46], [0.37, 14.5, 43.77], [3.27, 7.33, 43.25], [-0.61, 13.68, 41.64], [2.12, 9.05, 41.18], [2.03, 5.94, 41.58], [-0.29, 16.37, 40.98], [1.08, 12.78, 39.55], [-1.37, 14.56, 39.18], [3.67, 9.22, 39.19], [-3.79, 7.21, 38.76], [2.74, 7.92, 37.35], [0.31, 0.6, 37.03], [0.34, 14.32, 36.91], [2.81, 10.9, 36.59], [4.21, 7.22, 35.18], [1.87, 9.0, 34.81], [2.56, 5.52, 34.1], [-0.33, 1.56, 34.58], [-4.22, 7.38, 32.75], [-1.11, 13.9, 32.0], [3.68, 8.45, 33.03], [1.62, 13.18, 32.63], [2.51, 4.31, 43.66], [0.46, 11.97, 43.46], [0.37, 8.84, 43.77], [-1.77, 10.16, 43.25], [-0.61, 8.02, 41.64], [-2.93, 11.88, 41.18], [-3.02, 8.78, 41.58], [-0.29, 10.71, 40.98], [1.08, 7.11, 39.55], [-1.37, 8.9, 39.18], [-1.37, 12.05, 39.19], [1.25, 10.04, 38.76], [-2.31, 10.75, 37.35], [0.22, 11.87, 37.01], [0.35, 8.77, 36.84], [2.92, 5.16, 36.69], [-0.98, 10.02, 35.17], [1.85, 3.32, 35.0], [-3.22, 8.69, 34.76], [-0.38, 12.85, 34.52], [0.44, 10.69, 33.08], [-1.43, 8.05, 33.1], [-1.48, 11.49, 31.86], [1.38, 8.36, 32.16]], "relaxed_positions_A": [[1.26, 4.25, 6.63], [-1.26, 10.41, 6.92], [3.79, 6.57, 6.92], [1.25, 6.8, 7.0], [-3.79, 10.18, 7.01], [-1.27, 12.74, 6.99], [-3.78, 8.49, 7.65], [-1.26, 12.74, 8.78], [-3.79, 8.49, 9.46], [-1.26, 14.4, 9.48], [-1.26, 11.08, 9.48], [1.26, 2.42, 9.55], [1.26, 6.07, 9.55], [-1.26, 8.49, 9.64], [-3.78, 8.5, 11.85], [-1.26, 14.56, 11.93], [-1.26, 10.93, 11.93], [1.26, 2.6, 12.02], [1.26, 5.89, 12.02], [-1.26, 8.5, 12.05], [1.26, 4.25, 12.77], [-1.26, 8.5, 13.86], [1.26, 4.25, 14.58], [-1.26, 10.14, 14.61], [3.78, 6.85, 14.61], [1.26, 6.68, 14.7], [-3.78, 10.31, 14.7], [-1.26, 12.74, 14.77], [1.26, 4.25, 17.01], [-1.26, 10.31, 17.09], [3.78, 6.68, 17.09], [1.26, 6.85, 17.18], [-3.78, 10.14, 17.18], [-1.26, 12.74, 17.2], [-3.78, 8.5, 17.93], [-1.26, 12.74, 19.02], [-3.78, 8.5, 19.74], [-1.26, 14.39, 19.77], [-1.26, 11.1, 19.77], [1.26, 2.43, 19.86], [1.26, 6.06, 19.86], [-1.26, 8.5, 19.93], [-3.78, 8.5, 22.17], [-1.26, 14.56, 22.24], [-1.26, 10.93, 22.24], [1.26, 2.6, 22.34], [1.26, 5.89, 22.34], [-1.26, 8.5, 22.36], [1.26, 4.25, 23.09], [-1.26, 8.5, 24.18], [1.26, 4.25, 24.9], [-1.26, 10.14, 24.93], [3.78, 6.85, 24.93], [1.26, 6.68, 25.02], [-3.78, 10.31, 25.02], [-1.26, 12.74, 25.09], [1.26, 4.27, 27.33], [-1.24, 10.3, 27.4], [3.78, 6.7, 27.37], [1.25, 6.85, 27.48], [-3.78, 10.22, 27.41], [-1.26, 12.75, 27.52], [-3.78, 8.49, 28.03], [-1.25, 12.78, 29.29], [-3.76, 8.5, 29.75], [-1.24, 14.46, 29.94], [-1.24, 11.08, 30.0], [1.21, 2.31, 30.0], [1.31, 6.09, 30.31], [-1.35, 8.57, 30.39], [1.26, 12.74, 6.63], [3.78, 10.41, 6.92], [-1.26, 6.57, 6.92], [-3.8, 6.8, 7.0], [1.26, 10.18, 7.01], [-1.27, 4.24, 6.99], [1.27, 8.49, 7.65], [-1.26, 4.24, 8.78], [1.26, 8.49, 9.46], [-1.26, 5.91, 9.48], [-1.26, 2.59, 9.48], [1.26, 10.91, 9.55], [1.26, 14.57, 9.55], [3.79, 8.49, 9.64], [1.26, 8.5, 11.85], [-1.26, 6.06, 11.93], [-1.26, 2.43, 11.93], [1.26, 11.1, 12.02], [1.26, 14.39, 12.02], [3.78, 8.5, 12.05], [1.26, 12.74, 12.77], [3.78, 8.5, 13.86], [1.26, 12.74, 14.58], [3.78, 10.14, 14.61], [-1.26, 6.85, 14.61], [-3.78, 6.68, 14.7], [1.26, 10.31, 14.7], [-1.26, 4.25, 14.77], [1.26, 12.74, 17.01], [3.78, 10.31, 17.09], [-1.26, 6.68, 17.09], [-3.78, 6.85, 17.18], [1.26, 10.14, 17.18], [-1.26, 4.25, 17.2], [1.26, 8.5, 17.93], [-1.26, 4.25, 19.02], [1.26, 8.5, 19.74], [-1.26, 5.89, 19.77], [-1.26, 2.6, 19.77], [1.26, 10.93, 19.86], [1.26, 14.56, 19.86], [3.78, 8.5, 19.93], [1.26, 8.5, 22.17], [-1.26, 6.06, 22.24], [-1.26, 2.43, 22.24], [1.26, 11.1, 22.34], [1.26, 14.39, 22.34], [3.78, 8.5, 22.36], [1.26, 12.74, 23.09], [3.78, 8.5, 24.18], [1.26, 12.74, 24.9], [3.78, 10.14, 24.93], [-1.26, 6.85, 24.93], [-3.78, 6.68, 25.02], [1.26, 10.31, 25.02], [-1.26, 4.25, 25.09], [1.27, 12.74, 27.34], [3.77, 10.31, 27.41], [-1.25, 6.7, 27.41], [-3.77, 6.77, 27.4], [1.26, 10.12, 27.5], [-1.26, 4.26, 27.59], [1.26, 8.48, 28.27], [-1.26, 4.24, 29.36], [1.27, 8.45, 30.07], [-1.28, 5.95, 30.1], [-1.26, 2.53, 29.96], [1.33, 10.83, 30.28], [1.26, 14.69, 30.07], [3.89, 8.44, 30.25], [-2.54, 7.11, 43.7], [0.45, 6.27, 43.5], [0.37, 3.14, 43.8], [-1.78, 4.47, 43.29], [-0.61, 2.32, 41.68], [-2.93, 6.18, 41.21], [2.03, 11.58, 41.62], [-0.29, 5.02, 41.01], [-3.97, 9.91, 39.59], [-1.37, 3.2, 39.22], [-1.38, 6.35, 39.23], [1.25, 4.34, 38.8], [-2.31, 5.06, 37.38], [0.34, 6.26, 37.03], [0.22, 3.04, 37.03], [-2.02, 7.88, 36.79], [-0.78, 4.48, 35.24], [-3.13, 6.11, 34.99], [2.6, 11.47, 34.18], [0.45, 6.73, 34.33], [0.56, 4.42, 32.78], [-1.09, 2.37, 32.08], [-1.36, 5.79, 32.07], [-3.36, 10.29, 32.78], [2.51, 9.94, 43.7], [-4.59, 9.1, 43.5], [0.37, 14.47, 43.8], [3.27, 7.3, 43.29], [-0.61, 13.65, 41.68], [2.11, 9.02, 41.21], [2.03, 5.91, 41.62], [-0.29, 16.34, 41.01], [1.08, 12.75, 39.59], [-1.37, 14.53, 39.22], [3.67, 9.19, 39.23], [-3.8, 7.18, 38.8], [2.73, 7.89, 37.38], [0.35, 0.54, 37.03], [0.33, 14.31, 36.94], [2.83, 10.84, 36.65], [4.16, 7.22, 35.18], [1.86, 8.99, 34.83], [2.51, 5.55, 34.12], [-0.32, 1.56, 34.62], [-4.2, 7.43, 32.8], [-1.11, 13.92, 32.04], [3.67, 8.48, 33.04], [1.59, 13.2, 32.71], [2.51, 4.28, 43.7], [0.45, 11.94, 43.5], [0.37, 8.81, 43.8], [-1.78, 10.13, 43.29], [-0.61, 7.99, 41.68], [-2.93, 11.85, 41.21], [-3.02, 8.75, 41.62], [-0.29, 10.68, 41.01], [1.08, 7.08, 39.59], [-1.37, 8.87, 39.22], [-1.38, 12.02, 39.23], [1.25, 10.01, 38.8], [-2.31, 10.72, 37.38], [0.24, 11.84, 37.02], [0.35, 8.75, 36.88], [2.95, 5.12, 36.74], [-0.99, 9.99, 35.2], [1.85, 3.32, 35.04], [-3.2, 8.68, 34.81], [-0.46, 12.84, 34.55], [0.46, 10.7, 33.14], [-1.42, 8.09, 33.08], [-1.46, 11.48, 31.9], [1.36, 8.37, 32.2]], "largest_force_eV_per_A": 0.013}, "notes_on_the_results": {"warnings": ["The joined cell has rearranged, moving an atom of Ge in Pt₃Ge by 1.3 Å, and another search could end elsewhere.", "In the joined cell, through much of the slab of Pt₃Ge, some distances between neighbours have changed by about 0.3 Å beyond any strain, so it may no longer have the structure that is named."]}, "run_times": ["structure search with the learned potential PET-MAD and D3 (212 atoms): 332 s on 16 vCPUs (Intel Xeon).", "r²SCAN+rVV10 potentials and edges of a bulk crystal in our DFT code (14 atoms): 5 s on 16 vCPUs (AMD EPYC).", "HSE06 band edges of a bulk crystal in our DFT code (14 atoms): 10 s on 16 vCPUs (AMD EPYC).", "r²SCAN+rVV10 relaxation of a slab in our DFT code, 3 runs (72 to 212 atoms): 149 to 787 s each on 16 vCPUs (Intel Xeon).", "r²SCAN+rVV10 single point of a slab in our DFT code (212 atoms): 490 s on 60 vCPUs (Intel Xeon).", "r²SCAN+rVV10 single point of a slab in our DFT code, 2 runs (72 to 140 atoms): 100 to 220 s each on 16 vCPUs (AMD EPYC, Intel Xeon)."]}